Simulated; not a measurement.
{"series": "Thermal ALD from Cu(P(CH3)3)Cp and Al(N(CH3)2)3 and then H2", "what_changes": "the film or its face", "about": "These values are gathered from the members' own records, and the series may have further members that aren't given here. A pair of members is compared in the methods that have both. The methods disagree on it if two put it in opposite orders, each by more than any stated margin, and it's otherwise too close to tell if one is within that margin. Signs are counted likewise. A percentage is null where the mean size is within the margin. Agreement between methods doesn't show that they're right.", "quantities": [{"quantity": "the lowest temperature at which the film grows, limited or not, in K", "methods_and_checks": ["Our own mean-field simulations of thermal ALD on one face of the film, every 25 °C from 50 to 650 °C, with rate constants from plane-wave DFT: rev-vdW-DF2's structures and vibrations, and each functional's single points. Doses are 10 Pa of the precursor for 2 s and 100 Pa of each co-reactant for 10 s. optB88-vdW is close kin to rev-vdW-DF2, and RPBE has no dispersion, which can give a molecule a false barrier to landing. The model has only the film's own surface and buries free carbon only where a quantity says so, so it can miss the decomposition that ends a real window. It assumes that by-products never return, so that an uphill cycle can run, that a dose of Si or B limits itself, and that just one layer of a compound film can react in a cycle, and mixes freely. It also assumes that H and a co-reactant's own species don't crowd the precursor's, though in DFT's layers they do. Many windows rest on that, so a note gives rev-vdW-DF2's value with shared crowding where it differs. Each cycle has its own list of steps, whose choice can change a carbon-bearing precursor's growth hundreds of times, and decide whether there is any. A full layer can jam, since a step's products need their whole size in it, which can give a false lack of growth. Growth can be very sensitive to those sizes: making one residue 7% smaller cut one cycle's a hundredfold, and giving fragments that differ only in H their own sizes, in place of one, moved some onsets by over 200 K, in several functionals alike. Growth counts as the film's where it's near its composition, the precursor doesn't go on depositing with its residues, and no one foreign solid stays favoured, with over one atom a nm² of its foreign elements on the face, through all the doses (in unlimited growth, the precursor's) of the last cycle, or of most of the last ones where they swing. One usually is after some dose, so a real film may be impure. Growth doesn't count as self-limited where a longer dose of the precursor, or of a co-reactant with Al or Zn, was found to raise the deposit steeply, to several layers. All four functionals put every checked deposition from a halide, a carbonyl or RuO4 too far uphill, by about half of its enthalpy's mean size, so a lack of growth, or etching, may be false even where they agree. This model missed our pass mark against published processes (70% of each outcome right, and temperatures within 50 K, better than guessing their median and 75% in order). So did an earlier version, whose cases guided its changes. It ran at its own doses, on flat faces, and is fitted to no case, but wasn't built blind to any. Growth counted, self-limited or not, at any temperature that the paper tried, unless one foreign solid stayed favoured. The figures are rev-vdW-DF2's. Its new cases are too few for a pass. Of 6 processes that grew the metal, it grew it in 3, but all of those are just old cases with one more dose. In 6 that grew an oxide or a nitride, it grew no metal, but nothing else either. For 7 precursors, its temperatures of decomposition were a mean 219 K from the published ones (42% of the absolute temperature; +162 K with its sign), or 120 K (23%; +40 K) if their carbon can become graphite, against 85 K for guessing their median. Many of the published ones are only upper bounds, and one is disputed. On the old cases, which are no test of the changes, it grew the metal in 19 of the 24 that did (RPBE in 4, and rev-vdW-DF2 in 2 if every adsorbate crowds every other), and wrongly in 3 of the 11 that didn't. It was off by 78 K (16%; +58 K) in 18 lowest reported temperatures of growth, against 47 K for guessing, and by 267 K (50%; +255 K) in 8 of decomposition, or 126 K (24%; +37 K) with graphite, against 86 K. Temperatures outside 50 to 650 °C count as those ends, and without graphite 9 of the 15 precursors didn't decompose below 650 °C. Most of the processes that grew the metal burn the ligands of Ru, Rh or Ir, and none confirms the model's growth from a chloride, or of a silicide or an aluminide. The model also missed our pass mark on published processes for Co, Cu, Ni, Pt, W and four nitrides, with no silicide or aluminide among them. They were listed beforehand, but the model was then changed after runs on closely related cycles, and a few weren't calculated. In rev-vdW-DF2 it grew the metal in 13 of 15 that did (7 if every adsorbate crowds every other, and 4 in RPBE), though two of those were only a Cu precursor's own decomposition. The count stayed at 13 until more of nitrogen's steps were added, which made it 14, but that came after these results had been seen, so the gain is no test. It grew the metal in just 2 of 12 more that had been set aside as poorer tests. It grew a conducting nitride in 2 of 10 that did, and only from 450 °C. Of 28 that gave an oxide, another nitride or nothing, it wrongly grew the conductor in 11 (4 with that crowding), and nothing in 14. With O₂ or O₃ as the only co-reactant, all 12 processes of Co, Cu, Ni and W really gave oxides, but it gave the metal in 7. It was off by a mean 122 K (23% of the absolute temperature; +89 K with its sign) in 11 lowest reported temperatures of growth, most of all on the nitrides, against 79 K for guessing their median. In 11 temperatures of decomposition, many only bounds and none on Cu or Ni, it was off by 264 K (51%; +264 K), or 135 K (26%; +84 K) with graphite, against 66 K. Those figures count as 650 °C the 2 that didn't grow below that, and the 7 that didn't decompose (1 with graphite)."], "members": [{"member": "η₂-CuAl(001)", "note": "None up to 923 K in rev-vdW-DF2, r²SCAN+rVV10 and optB88-vdW. Perhaps lower in RPBE. The cycles already deposit from 498 K in r²SCAN+rVV10 (solid C) and 423 K in optB88-vdW (solid C), and only the favouring of that solid keeps this from counting. How much of it would form wasn't calculated. As the precursor lands, a ligand already lets go of much of its hold on the metal, so its binding includes that, and its first barriers aren't those of the whole molecule. Whether a search finds such a form is partly chance, and can make similar precursors' binding differ by over 2 eV. The precursor's carbon has no sink in the model's main runs, so any that stays shuts the face, and limits the growth by assumption. A lack of deposition by the precursor alone, or a window's upper end, is therefore no sign that it's stable. In the other limit, if its carbon can also become graphite with no barrier, which may be too easy, the precursor alone first goes on depositing at 475 °C in rev-vdW-DF2. Only bare C atoms and chains become graphite, so any other fragments can jam the face, and delay that by over 100 K. In rev-vdW-DF2 at 125 to 400 °C a dose converts or removes nearly all of the main solid in the one layer within reach, so with a deeper reach it might go on.", "RPBE": 323.0}, {"member": "θ-CuAl₂(001)", "note": "None up to 923 K in rev-vdW-DF2, r²SCAN+rVV10, optB88-vdW and RPBE. In rev-vdW-DF2 it may lie at a temperature above 673 K whose equations couldn't be integrated. The cycles already deposit from 573 K in rev-vdW-DF2 (solid C), and only the favouring of that solid keeps this from counting. How much of it would form wasn't calculated. As the precursor lands, a ligand already lets go of much of its hold on the metal, so its binding includes that, and its first barriers aren't those of the whole molecule. Whether a search finds such a form is partly chance, and can make similar precursors' binding differ by over 2 eV. The precursor's carbon has no sink in the model's main runs, so any that stays shuts the face, and limits the growth by assumption. A lack of deposition by the precursor alone, or a window's upper end, is therefore no sign that it's stable. In the other limit, if its carbon can also become graphite with no barrier, which may be too easy, the precursor alone first goes on depositing at 325 °C in rev-vdW-DF2. Only bare C atoms and chains become graphite, so any other fragments can jam the face, and delay that by over 100 K. At 200 °C in rev-vdW-DF2; 325 °C in r²SCAN+rVV10; 250 to 275 °C in optB88-vdW; 250 to 275 and 325 to 350 °C in RPBE the cycles don't settle, but swing, and their mean is given. Such swings need the model's uniform layer, and may not be real. In rev-vdW-DF2 at 150 °C a dose converts or removes nearly all of the main solid in the one layer within reach, so with a deeper reach it might go on. Near or below the simulated amounts of Cu* and N*, DFT's layers rebuild the face or react, so their saturation is unsure, and a real face may go on reacting."}, {"member": "θ-CuAl₂(101)", "note": "None up to 923 K in rev-vdW-DF2, r²SCAN+rVV10 and optB88-vdW. As the precursor lands, a ligand already lets go of much of its hold on the metal, so its binding includes that, and its first barriers aren't those of the whole molecule. Whether a search finds such a form is partly chance, and can make similar precursors' binding differ by over 2 eV. The precursor's carbon has no sink in the model's main runs, so any that stays shuts the face, and limits the growth by assumption. A lack of deposition by the precursor alone, or a window's upper end, is therefore no sign that it's stable. In the other limit, if its carbon can also become graphite with no barrier, which may be too easy, the precursor alone first goes on depositing at 350 °C in rev-vdW-DF2. Only bare C atoms and chains become graphite, so any other fragments can jam the face, and delay that by over 100 K. In rev-vdW-DF2 at 350 to 400 °C a dose converts or removes nearly all of the main solid in the one layer within reach, so with a deeper reach it might go on. Near or below the simulated amounts of Cu* and N(CH3)2*, DFT's layers rebuild the face or react, so their saturation is unsure, and a real face may go on reacting.", "RPBE": 723.0}]}, {"quantity": "the lowest temperature at which one dose of the precursor by itself leaves a C atom a nm² in broken ligands, in K", "methods_and_checks": ["Our own mean-field simulations of thermal ALD on one face of the film, every 25 °C from 50 to 650 °C, with rate constants from plane-wave DFT: rev-vdW-DF2's structures and vibrations, and each functional's single points. Doses are 10 Pa of the precursor for 2 s and 100 Pa of each co-reactant for 10 s. optB88-vdW is close kin to rev-vdW-DF2, and RPBE has no dispersion, which can give a molecule a false barrier to landing. The model has only the film's own surface and buries free carbon only where a quantity says so, so it can miss the decomposition that ends a real window. It assumes that by-products never return, so that an uphill cycle can run, that a dose of Si or B limits itself, and that just one layer of a compound film can react in a cycle, and mixes freely. It also assumes that H and a co-reactant's own species don't crowd the precursor's, though in DFT's layers they do. Many windows rest on that, so a note gives rev-vdW-DF2's value with shared crowding where it differs. Each cycle has its own list of steps, whose choice can change a carbon-bearing precursor's growth hundreds of times, and decide whether there is any. A full layer can jam, since a step's products need their whole size in it, which can give a false lack of growth. Growth can be very sensitive to those sizes: making one residue 7% smaller cut one cycle's a hundredfold, and giving fragments that differ only in H their own sizes, in place of one, moved some onsets by over 200 K, in several functionals alike. Growth counts as the film's where it's near its composition, the precursor doesn't go on depositing with its residues, and no one foreign solid stays favoured, with over one atom a nm² of its foreign elements on the face, through all the doses (in unlimited growth, the precursor's) of the last cycle, or of most of the last ones where they swing. One usually is after some dose, so a real film may be impure. Growth doesn't count as self-limited where a longer dose of the precursor, or of a co-reactant with Al or Zn, was found to raise the deposit steeply, to several layers. All four functionals put every checked deposition from a halide, a carbonyl or RuO4 too far uphill, by about half of its enthalpy's mean size, so a lack of growth, or etching, may be false even where they agree. This model missed our pass mark against published processes (70% of each outcome right, and temperatures within 50 K, better than guessing their median and 75% in order). So did an earlier version, whose cases guided its changes. It ran at its own doses, on flat faces, and is fitted to no case, but wasn't built blind to any. Growth counted, self-limited or not, at any temperature that the paper tried, unless one foreign solid stayed favoured. The figures are rev-vdW-DF2's. Its new cases are too few for a pass. Of 6 processes that grew the metal, it grew it in 3, but all of those are just old cases with one more dose. In 6 that grew an oxide or a nitride, it grew no metal, but nothing else either. For 7 precursors, its temperatures of decomposition were a mean 219 K from the published ones (42% of the absolute temperature; +162 K with its sign), or 120 K (23%; +40 K) if their carbon can become graphite, against 85 K for guessing their median. Many of the published ones are only upper bounds, and one is disputed. On the old cases, which are no test of the changes, it grew the metal in 19 of the 24 that did (RPBE in 4, and rev-vdW-DF2 in 2 if every adsorbate crowds every other), and wrongly in 3 of the 11 that didn't. It was off by 78 K (16%; +58 K) in 18 lowest reported temperatures of growth, against 47 K for guessing, and by 267 K (50%; +255 K) in 8 of decomposition, or 126 K (24%; +37 K) with graphite, against 86 K. Temperatures outside 50 to 650 °C count as those ends, and without graphite 9 of the 15 precursors didn't decompose below 650 °C. Most of the processes that grew the metal burn the ligands of Ru, Rh or Ir, and none confirms the model's growth from a chloride, or of a silicide or an aluminide. The model also missed our pass mark on published processes for Co, Cu, Ni, Pt, W and four nitrides, with no silicide or aluminide among them. They were listed beforehand, but the model was then changed after runs on closely related cycles, and a few weren't calculated. In rev-vdW-DF2 it grew the metal in 13 of 15 that did (7 if every adsorbate crowds every other, and 4 in RPBE), though two of those were only a Cu precursor's own decomposition. The count stayed at 13 until more of nitrogen's steps were added, which made it 14, but that came after these results had been seen, so the gain is no test. It grew the metal in just 2 of 12 more that had been set aside as poorer tests. It grew a conducting nitride in 2 of 10 that did, and only from 450 °C. Of 28 that gave an oxide, another nitride or nothing, it wrongly grew the conductor in 11 (4 with that crowding), and nothing in 14. With O₂ or O₃ as the only co-reactant, all 12 processes of Co, Cu, Ni and W really gave oxides, but it gave the metal in 7. It was off by a mean 122 K (23% of the absolute temperature; +89 K with its sign) in 11 lowest reported temperatures of growth, most of all on the nitrides, against 79 K for guessing their median. In 11 temperatures of decomposition, many only bounds and none on Cu or Ni, it was off by 264 K (51%; +264 K), or 135 K (26%; +84 K) with graphite, against 66 K. Those figures count as 650 °C the 2 that didn't grow below that, and the 7 that didn't decompose (1 with graphite)."], "members": [{"member": "η₂-CuAl(001)", "note": "With shared crowding, 498 K. As the precursor lands, a ligand already lets go of much of its hold on the metal, so its binding includes that, and its first barriers aren't those of the whole molecule. Whether a search finds such a form is partly chance, and can make similar precursors' binding differ by over 2 eV. The precursor's carbon has no sink in the model's main runs, so any that stays shuts the face, and limits the growth by assumption. A lack of deposition by the precursor alone, or a window's upper end, is therefore no sign that it's stable. In the other limit, if its carbon can also become graphite with no barrier, which may be too easy, the precursor alone first goes on depositing at 475 °C in rev-vdW-DF2. Only bare C atoms and chains become graphite, so any other fragments can jam the face, and delay that by over 100 K.", "rev-vdW-DF2": 448.0, "r²SCAN+rVV10": 473.0, "optB88-vdW": 448.0, "RPBE": 448.0}, {"member": "θ-CuAl₂(001)", "note": "As the precursor lands, a ligand already lets go of much of its hold on the metal, so its binding includes that, and its first barriers aren't those of the whole molecule. Whether a search finds such a form is partly chance, and can make similar precursors' binding differ by over 2 eV. The precursor's carbon has no sink in the model's main runs, so any that stays shuts the face, and limits the growth by assumption. A lack of deposition by the precursor alone, or a window's upper end, is therefore no sign that it's stable. In the other limit, if its carbon can also become graphite with no barrier, which may be too easy, the precursor alone first goes on depositing at 325 °C in rev-vdW-DF2. Only bare C atoms and chains become graphite, so any other fragments can jam the face, and delay that by over 100 K. Near or below the simulated amounts of Cu*, DFT's layers rebuild the face or react, so their saturation is unsure, and a real face may go on reacting.", "rev-vdW-DF2": 448.0, "r²SCAN+rVV10": 398.0, "optB88-vdW": 448.0, "RPBE": 523.0}, {"member": "θ-CuAl₂(101)", "note": "As the precursor lands, a ligand already lets go of much of its hold on the metal, so its binding includes that, and its first barriers aren't those of the whole molecule. Whether a search finds such a form is partly chance, and can make similar precursors' binding differ by over 2 eV. The precursor's carbon has no sink in the model's main runs, so any that stays shuts the face, and limits the growth by assumption. A lack of deposition by the precursor alone, or a window's upper end, is therefore no sign that it's stable. In the other limit, if its carbon can also become graphite with no barrier, which may be too easy, the precursor alone first goes on depositing at 350 °C in rev-vdW-DF2. Only bare C atoms and chains become graphite, so any other fragments can jam the face, and delay that by over 100 K. Near or below the simulated amounts of Cu*, DFT's layers rebuild the face or react, so their saturation is unsure, and a real face may go on reacting.", "rev-vdW-DF2": 448.0, "r²SCAN+rVV10": 448.0, "optB88-vdW": 473.0, "RPBE": 448.0}], "agreement": {"all methods but RPBE": {"on_each_member's_sign": {"agree": 3, "disagree": 0}, "on_each_pair's_order": {"agree": 0, "disagree": 0, "too_close_to_tell": 3}}, "all methods": {"on_each_member's_sign": {"agree": 3, "disagree": 0}, "on_each_pair's_order": {"agree": 0, "disagree": 2, "too_close_to_tell": 1}}, "r²SCAN+rVV10 against rev-vdW-DF2": {"on_each_member's_sign": {"agree": 3, "disagree": 0}, "on_each_pair's_order": {"agree": 0, "disagree": 0, "too_close_to_tell": 3}, "mean_difference": -8.33, "mean_absolute_difference_as_percent_of_the_mean_size": 5.6, "mean_absolute_difference_in_changes_between_members_as_percent_of_their_mean_size": null}, "optB88-vdW against rev-vdW-DF2": {"on_each_member's_sign": {"agree": 3, "disagree": 0}, "on_each_pair's_order": {"agree": 0, "disagree": 0, "too_close_to_tell": 3}, "mean_difference": 8.33, "mean_absolute_difference_as_percent_of_the_mean_size": 1.9, "mean_absolute_difference_in_changes_between_members_as_percent_of_their_mean_size": null}, "RPBE against rev-vdW-DF2": {"on_each_member's_sign": {"agree": 3, "disagree": 0}, "on_each_pair's_order": {"agree": 0, "disagree": 0, "too_close_to_tell": 3}, "mean_absolute_difference_as_percent_of_the_mean_size": 5.6, "mean_absolute_difference_in_changes_between_members_as_percent_of_their_mean_size": null}}}, {"quantity": "the lowest temperature at which the precursor by itself goes on depositing if its carbon can also become graphite with no barrier, in K", "methods_and_checks": ["Our own mean-field simulations of thermal ALD on one face of the film, every 25 °C from 50 to 650 °C, with rate constants from plane-wave DFT: rev-vdW-DF2's structures and vibrations, and each functional's single points. Doses are 10 Pa of the precursor for 2 s and 100 Pa of each co-reactant for 10 s. optB88-vdW is close kin to rev-vdW-DF2, and RPBE has no dispersion, which can give a molecule a false barrier to landing. The model has only the film's own surface and buries free carbon only where a quantity says so, so it can miss the decomposition that ends a real window. It assumes that by-products never return, so that an uphill cycle can run, that a dose of Si or B limits itself, and that just one layer of a compound film can react in a cycle, and mixes freely. It also assumes that H and a co-reactant's own species don't crowd the precursor's, though in DFT's layers they do. Many windows rest on that, so a note gives rev-vdW-DF2's value with shared crowding where it differs. Each cycle has its own list of steps, whose choice can change a carbon-bearing precursor's growth hundreds of times, and decide whether there is any. A full layer can jam, since a step's products need their whole size in it, which can give a false lack of growth. Growth can be very sensitive to those sizes: making one residue 7% smaller cut one cycle's a hundredfold, and giving fragments that differ only in H their own sizes, in place of one, moved some onsets by over 200 K, in several functionals alike. Growth counts as the film's where it's near its composition, the precursor doesn't go on depositing with its residues, and no one foreign solid stays favoured, with over one atom a nm² of its foreign elements on the face, through all the doses (in unlimited growth, the precursor's) of the last cycle, or of most of the last ones where they swing. One usually is after some dose, so a real film may be impure. Growth doesn't count as self-limited where a longer dose of the precursor, or of a co-reactant with Al or Zn, was found to raise the deposit steeply, to several layers. All four functionals put every checked deposition from a halide, a carbonyl or RuO4 too far uphill, by about half of its enthalpy's mean size, so a lack of growth, or etching, may be false even where they agree. This model missed our pass mark against published processes (70% of each outcome right, and temperatures within 50 K, better than guessing their median and 75% in order). So did an earlier version, whose cases guided its changes. It ran at its own doses, on flat faces, and is fitted to no case, but wasn't built blind to any. Growth counted, self-limited or not, at any temperature that the paper tried, unless one foreign solid stayed favoured. The figures are rev-vdW-DF2's. Its new cases are too few for a pass. Of 6 processes that grew the metal, it grew it in 3, but all of those are just old cases with one more dose. In 6 that grew an oxide or a nitride, it grew no metal, but nothing else either. For 7 precursors, its temperatures of decomposition were a mean 219 K from the published ones (42% of the absolute temperature; +162 K with its sign), or 120 K (23%; +40 K) if their carbon can become graphite, against 85 K for guessing their median. Many of the published ones are only upper bounds, and one is disputed. On the old cases, which are no test of the changes, it grew the metal in 19 of the 24 that did (RPBE in 4, and rev-vdW-DF2 in 2 if every adsorbate crowds every other), and wrongly in 3 of the 11 that didn't. It was off by 78 K (16%; +58 K) in 18 lowest reported temperatures of growth, against 47 K for guessing, and by 267 K (50%; +255 K) in 8 of decomposition, or 126 K (24%; +37 K) with graphite, against 86 K. Temperatures outside 50 to 650 °C count as those ends, and without graphite 9 of the 15 precursors didn't decompose below 650 °C. Most of the processes that grew the metal burn the ligands of Ru, Rh or Ir, and none confirms the model's growth from a chloride, or of a silicide or an aluminide. The model also missed our pass mark on published processes for Co, Cu, Ni, Pt, W and four nitrides, with no silicide or aluminide among them. They were listed beforehand, but the model was then changed after runs on closely related cycles, and a few weren't calculated. In rev-vdW-DF2 it grew the metal in 13 of 15 that did (7 if every adsorbate crowds every other, and 4 in RPBE), though two of those were only a Cu precursor's own decomposition. The count stayed at 13 until more of nitrogen's steps were added, which made it 14, but that came after these results had been seen, so the gain is no test. It grew the metal in just 2 of 12 more that had been set aside as poorer tests. It grew a conducting nitride in 2 of 10 that did, and only from 450 °C. Of 28 that gave an oxide, another nitride or nothing, it wrongly grew the conductor in 11 (4 with that crowding), and nothing in 14. With O₂ or O₃ as the only co-reactant, all 12 processes of Co, Cu, Ni and W really gave oxides, but it gave the metal in 7. It was off by a mean 122 K (23% of the absolute temperature; +89 K with its sign) in 11 lowest reported temperatures of growth, most of all on the nitrides, against 79 K for guessing their median. In 11 temperatures of decomposition, many only bounds and none on Cu or Ni, it was off by 264 K (51%; +264 K), or 135 K (26%; +84 K) with graphite, against 66 K. Those figures count as 650 °C the 2 that didn't grow below that, and the 7 that didn't decompose (1 with graphite)."], "members": [{"member": "η₂-CuAl(001)", "note": "With shared crowding, 773 K. As the precursor lands, a ligand already lets go of much of its hold on the metal, so its binding includes that, and its first barriers aren't those of the whole molecule. Whether a search finds such a form is partly chance, and can make similar precursors' binding differ by over 2 eV. The precursor's carbon has no sink in the model's main runs, so any that stays shuts the face, and limits the growth by assumption. A lack of deposition by the precursor alone, or a window's upper end, is therefore no sign that it's stable. In the other limit, if its carbon can also become graphite with no barrier, which may be too easy, the precursor alone first goes on depositing at 475 °C in rev-vdW-DF2. Only bare C atoms and chains become graphite, so any other fragments can jam the face, and delay that by over 100 K.", "rev-vdW-DF2": 748.0, "r²SCAN+rVV10": 773.0, "optB88-vdW": 748.0, "RPBE": 798.0}, {"member": "θ-CuAl₂(001)", "note": "With shared crowding, 573 K. As the precursor lands, a ligand already lets go of much of its hold on the metal, so its binding includes that, and its first barriers aren't those of the whole molecule. Whether a search finds such a form is partly chance, and can make similar precursors' binding differ by over 2 eV. The precursor's carbon has no sink in the model's main runs, so any that stays shuts the face, and limits the growth by assumption. A lack of deposition by the precursor alone, or a window's upper end, is therefore no sign that it's stable. In the other limit, if its carbon can also become graphite with no barrier, which may be too easy, the precursor alone first goes on depositing at 325 °C in rev-vdW-DF2. Only bare C atoms and chains become graphite, so any other fragments can jam the face, and delay that by over 100 K. Near or below the simulated amounts of Cu*, DFT's layers rebuild the face or react, so their saturation is unsure, and a real face may go on reacting.", "rev-vdW-DF2": 598.0, "r²SCAN+rVV10": 623.0, "optB88-vdW": 598.0, "RPBE": 673.0}, {"member": "θ-CuAl₂(101)", "note": "With shared crowding, 648 K. As the precursor lands, a ligand already lets go of much of its hold on the metal, so its binding includes that, and its first barriers aren't those of the whole molecule. Whether a search finds such a form is partly chance, and can make similar precursors' binding differ by over 2 eV. The precursor's carbon has no sink in the model's main runs, so any that stays shuts the face, and limits the growth by assumption. A lack of deposition by the precursor alone, or a window's upper end, is therefore no sign that it's stable. In the other limit, if its carbon can also become graphite with no barrier, which may be too easy, the precursor alone first goes on depositing at 350 °C in rev-vdW-DF2. Only bare C atoms and chains become graphite, so any other fragments can jam the face, and delay that by over 100 K. Near or below the simulated amounts of Cu*, DFT's layers rebuild the face or react, so their saturation is unsure, and a real face may go on reacting.", "rev-vdW-DF2": 623.0, "r²SCAN+rVV10": 673.0, "optB88-vdW": 598.0, "RPBE": 648.0}], "agreement": {"all methods but RPBE": {"on_each_member's_sign": {"agree": 3, "disagree": 0}, "on_each_pair's_order": {"agree": 2, "disagree": 0, "too_close_to_tell": 1}}, "all methods": {"on_each_member's_sign": {"agree": 3, "disagree": 0}, "on_each_pair's_order": {"agree": 2, "disagree": 0, "too_close_to_tell": 1}}, "r²SCAN+rVV10 against rev-vdW-DF2": {"on_each_member's_sign": {"agree": 3, "disagree": 0}, "on_each_pair's_order": {"agree": 2, "disagree": 0, "too_close_to_tell": 1}, "mean_difference": 33.3, "mean_absolute_difference_as_percent_of_the_mean_size": 5.1, "mean_absolute_difference_in_changes_between_members_as_percent_of_their_mean_size": 16.7}, "optB88-vdW against rev-vdW-DF2": {"on_each_member's_sign": {"agree": 3, "disagree": 0}, "on_each_pair's_order": {"agree": 2, "disagree": 0, "too_close_to_tell": 1}, "mean_difference": -8.33, "mean_absolute_difference_as_percent_of_the_mean_size": 1.3, "mean_absolute_difference_in_changes_between_members_as_percent_of_their_mean_size": 16.7}, "RPBE against rev-vdW-DF2": {"on_each_member's_sign": {"agree": 3, "disagree": 0}, "on_each_pair's_order": {"agree": 2, "disagree": 0, "too_close_to_tell": 1}, "mean_difference": 50.0, "mean_absolute_difference_as_percent_of_the_mean_size": 7.6, "mean_absolute_difference_in_changes_between_members_as_percent_of_their_mean_size": 33.3}}}, {"quantity": "the width of the film's window of self-limited growth up to 400 °C, in K (25 for each temperature in it)", "methods_and_checks": ["Our own mean-field simulations of thermal ALD on one face of the film, every 25 °C from 50 to 650 °C, with rate constants from plane-wave DFT: rev-vdW-DF2's structures and vibrations, and each functional's single points. Doses are 10 Pa of the precursor for 2 s and 100 Pa of each co-reactant for 10 s. optB88-vdW is close kin to rev-vdW-DF2, and RPBE has no dispersion, which can give a molecule a false barrier to landing. The model has only the film's own surface and buries free carbon only where a quantity says so, so it can miss the decomposition that ends a real window. It assumes that by-products never return, so that an uphill cycle can run, that a dose of Si or B limits itself, and that just one layer of a compound film can react in a cycle, and mixes freely. It also assumes that H and a co-reactant's own species don't crowd the precursor's, though in DFT's layers they do. Many windows rest on that, so a note gives rev-vdW-DF2's value with shared crowding where it differs. Each cycle has its own list of steps, whose choice can change a carbon-bearing precursor's growth hundreds of times, and decide whether there is any. A full layer can jam, since a step's products need their whole size in it, which can give a false lack of growth. Growth can be very sensitive to those sizes: making one residue 7% smaller cut one cycle's a hundredfold, and giving fragments that differ only in H their own sizes, in place of one, moved some onsets by over 200 K, in several functionals alike. Growth counts as the film's where it's near its composition, the precursor doesn't go on depositing with its residues, and no one foreign solid stays favoured, with over one atom a nm² of its foreign elements on the face, through all the doses (in unlimited growth, the precursor's) of the last cycle, or of most of the last ones where they swing. One usually is after some dose, so a real film may be impure. Growth doesn't count as self-limited where a longer dose of the precursor, or of a co-reactant with Al or Zn, was found to raise the deposit steeply, to several layers. All four functionals put every checked deposition from a halide, a carbonyl or RuO4 too far uphill, by about half of its enthalpy's mean size, so a lack of growth, or etching, may be false even where they agree. This model missed our pass mark against published processes (70% of each outcome right, and temperatures within 50 K, better than guessing their median and 75% in order). So did an earlier version, whose cases guided its changes. It ran at its own doses, on flat faces, and is fitted to no case, but wasn't built blind to any. Growth counted, self-limited or not, at any temperature that the paper tried, unless one foreign solid stayed favoured. The figures are rev-vdW-DF2's. Its new cases are too few for a pass. Of 6 processes that grew the metal, it grew it in 3, but all of those are just old cases with one more dose. In 6 that grew an oxide or a nitride, it grew no metal, but nothing else either. For 7 precursors, its temperatures of decomposition were a mean 219 K from the published ones (42% of the absolute temperature; +162 K with its sign), or 120 K (23%; +40 K) if their carbon can become graphite, against 85 K for guessing their median. Many of the published ones are only upper bounds, and one is disputed. On the old cases, which are no test of the changes, it grew the metal in 19 of the 24 that did (RPBE in 4, and rev-vdW-DF2 in 2 if every adsorbate crowds every other), and wrongly in 3 of the 11 that didn't. It was off by 78 K (16%; +58 K) in 18 lowest reported temperatures of growth, against 47 K for guessing, and by 267 K (50%; +255 K) in 8 of decomposition, or 126 K (24%; +37 K) with graphite, against 86 K. Temperatures outside 50 to 650 °C count as those ends, and without graphite 9 of the 15 precursors didn't decompose below 650 °C. Most of the processes that grew the metal burn the ligands of Ru, Rh or Ir, and none confirms the model's growth from a chloride, or of a silicide or an aluminide. The model also missed our pass mark on published processes for Co, Cu, Ni, Pt, W and four nitrides, with no silicide or aluminide among them. They were listed beforehand, but the model was then changed after runs on closely related cycles, and a few weren't calculated. In rev-vdW-DF2 it grew the metal in 13 of 15 that did (7 if every adsorbate crowds every other, and 4 in RPBE), though two of those were only a Cu precursor's own decomposition. The count stayed at 13 until more of nitrogen's steps were added, which made it 14, but that came after these results had been seen, so the gain is no test. It grew the metal in just 2 of 12 more that had been set aside as poorer tests. It grew a conducting nitride in 2 of 10 that did, and only from 450 °C. Of 28 that gave an oxide, another nitride or nothing, it wrongly grew the conductor in 11 (4 with that crowding), and nothing in 14. With O₂ or O₃ as the only co-reactant, all 12 processes of Co, Cu, Ni and W really gave oxides, but it gave the metal in 7. It was off by a mean 122 K (23% of the absolute temperature; +89 K with its sign) in 11 lowest reported temperatures of growth, most of all on the nitrides, against 79 K for guessing their median. In 11 temperatures of decomposition, many only bounds and none on Cu or Ni, it was off by 264 K (51%; +264 K), or 135 K (26%; +84 K) with graphite, against 66 K. Those figures count as 650 °C the 2 that didn't grow below that, and the 7 that didn't decompose (1 with graphite)."], "members": [{"member": "η₂-CuAl(001)", "note": "As the precursor lands, a ligand already lets go of much of its hold on the metal, so its binding includes that, and its first barriers aren't those of the whole molecule. Whether a search finds such a form is partly chance, and can make similar precursors' binding differ by over 2 eV. The precursor's carbon has no sink in the model's main runs, so any that stays shuts the face, and limits the growth by assumption. A lack of deposition by the precursor alone, or a window's upper end, is therefore no sign that it's stable. In the other limit, if its carbon can also become graphite with no barrier, which may be too easy, the precursor alone first goes on depositing at 475 °C in rev-vdW-DF2. Only bare C atoms and chains become graphite, so any other fragments can jam the face, and delay that by over 100 K. In rev-vdW-DF2 at 125 to 400 °C a dose converts or removes nearly all of the main solid in the one layer within reach, so with a deeper reach it might go on.", "rev-vdW-DF2": 0.0, "r²SCAN+rVV10": 0.0, "optB88-vdW": 0.0}, {"member": "θ-CuAl₂(001)", "note": "As the precursor lands, a ligand already lets go of much of its hold on the metal, so its binding includes that, and its first barriers aren't those of the whole molecule. Whether a search finds such a form is partly chance, and can make similar precursors' binding differ by over 2 eV. The precursor's carbon has no sink in the model's main runs, so any that stays shuts the face, and limits the growth by assumption. A lack of deposition by the precursor alone, or a window's upper end, is therefore no sign that it's stable. In the other limit, if its carbon can also become graphite with no barrier, which may be too easy, the precursor alone first goes on depositing at 325 °C in rev-vdW-DF2. Only bare C atoms and chains become graphite, so any other fragments can jam the face, and delay that by over 100 K. At 200 °C in rev-vdW-DF2; 325 °C in r²SCAN+rVV10; 250 to 275 °C in optB88-vdW; 250 to 275 and 325 to 350 °C in RPBE the cycles don't settle, but swing, and their mean is given. Such swings need the model's uniform layer, and may not be real. In rev-vdW-DF2 at 150 °C a dose converts or removes nearly all of the main solid in the one layer within reach, so with a deeper reach it might go on. Near or below the simulated amounts of Cu* and N*, DFT's layers rebuild the face or react, so their saturation is unsure, and a real face may go on reacting.", "rev-vdW-DF2": 0.0, "r²SCAN+rVV10": 0.0, "optB88-vdW": 0.0, "RPBE": 0.0}, {"member": "θ-CuAl₂(101)", "note": "As the precursor lands, a ligand already lets go of much of its hold on the metal, so its binding includes that, and its first barriers aren't those of the whole molecule. Whether a search finds such a form is partly chance, and can make similar precursors' binding differ by over 2 eV. The precursor's carbon has no sink in the model's main runs, so any that stays shuts the face, and limits the growth by assumption. A lack of deposition by the precursor alone, or a window's upper end, is therefore no sign that it's stable. In the other limit, if its carbon can also become graphite with no barrier, which may be too easy, the precursor alone first goes on depositing at 350 °C in rev-vdW-DF2. Only bare C atoms and chains become graphite, so any other fragments can jam the face, and delay that by over 100 K. In rev-vdW-DF2 at 350 to 400 °C a dose converts or removes nearly all of the main solid in the one layer within reach, so with a deeper reach it might go on. Near or below the simulated amounts of Cu* and N(CH3)2*, DFT's layers rebuild the face or react, so their saturation is unsure, and a real face may go on reacting.", "rev-vdW-DF2": 0.0, "r²SCAN+rVV10": 0.0, "optB88-vdW": 0.0, "RPBE": 0.0}]}]}